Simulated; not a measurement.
{"material": "P6₃/mmc Na₃P(10-11) on I-42d AgGaTe₂(103)", "family": "junctions of semiconductors and insulators", "design": {"substrate": "AgGaTe2", "film": "Na3P", "fit": 1}, "method": "One abrupt interface between two stoichiometric slabs in vacuum, at 0 K, with the film strained to the substrate. Indices are on the axes of each space group's standard setting. Each crystal was relaxed beforehand in r²SCAN+rVV10 in VASP. The learned potential PET-MAD ranked its faces and endings, and with D3 chose the arrangement, and but for magnetic metals and some other magnets set the film's thinning and inner displacements and each slab's far face, which DFT holds as they are. r²SCAN+rVV10 in our DFT code (PAW, 480 eV, dipole correction) relaxed up to 6 Å on each side of the interface, and the same atoms of each slab alone, for up to three pairs of endings. The values are those of the pair with the highest work of separation less the cost of its two cuts, which is the potential's less what the bare slabs gain in DFT. Band edges are those of the unstrained bulk crystals in HSE06, plus any spin–orbit shift, lined up by the atoms' potentials in each slab's middle, and followed to the interface along any field there. The spin–orbit shifts of AgGaTe₂ are from r²SCAN in VASP.", "check_against_measurements": {"summary": "The valence offsets were compared with published measurements on 103 pairs, whatever face was measured, and the conduction offsets on 40, many of them derived from measured gaps. They were 0.91 and 0.93 eV off (root mean square). Half of the valence offsets were within 0.38 eV, but 19 missed by over 1 eV, and the worst by 3.9 eV. Sorted afterwards, those with a face that is said to be made neutral by a partly filled plane, or with a warning of a field, did no better than predicting no change, and those with a gap of over 6 eV were about 1.2 eV off. The work and the dipole are unchecked. About a fifth of the library was added after this comparison: most of its magnets, ordered alloys and semimetals, every crystal of over 24 atoms, and those with Pr, Nd or a noble gas.", "properties": {"valence offset": {"bar": "missed, with a mean error in a change of 0.92 eV, against a bar of 0.35 and 1.76 for predicting no change", "least_change_taken_as_resolved": "0.95 eV"}, "conduction offset": {"bar": "missed, with a mean error in a change of 0.70 eV, against a bar of 0.35 and 1.42 for predicting no change", "least_change_taken_as_resolved": "0.95 eV"}}}, "known_limit": "Our DFT code often warns that a k-mesh, which is shifted off Γ, lacks the crystal's symmetry. For 107 bulk crystals with that warning, the HSE06 gaps were within 0.1 eV of VASP's. Its effect on the slabs is untested.", "warnings": ["Nothing tests how far the two crystals would react in time, or whether this interface could be grown. Other faces, endings or oxygen contents can give very different values."], "caution": "Some of these results are doubtful; see the notes after them.", "substrate": {"formula": "AgGaTe2", "space_group": "I-42d", "lattice_lengths_A": [6.32, 6.32, 12.068], "face": "(103)", "cells_in_the_ending": 1, "outer_planes_before_relaxing": "Te, Ga at 0.5 Å, Te at 0.9 Å, Ga at 1.3 Å", "on_the_relaxed_bare_face": "each element's outermost atom lies at a depth of 0.0 Å for Te, 1.3 Å for Ga and 2.3 Å for Ag", "hse06_gap_eV": 1.06, "r2scan_rvv10_gap_without_spin_orbit_coupling_eV": 0.77, "spin_orbit_coupling_included": true, "bare_ionisation_energy_eV": 5.61, "bare_electron_affinity_eV": 4.55}, "film": {"formula": "Na3P", "space_group": "P6_3/mmc", "lattice_lengths_A": [4.899, 4.899, 8.735], "face": "(10-11)", "cells_in_the_ending": 1, "outer_planes_before_relaxing": "Na, Na₂ at 0.6 Å, P at 1.3 Å, P at 1.9 Å", "on_the_relaxed_bare_face": "each element's outermost atom lies at a depth of 0.0 Å for Na and 1.2 Å for P", "note": "The lattice lengths are the unstrained crystal's, and the bare levels the strained film's.", "hse06_gap_eV": 1.16, "r2scan_rvv10_gap_without_spin_orbit_coupling_eV": 1.0, "spin_orbit_coupling_included": false, "bare_ionisation_energy_eV": 2.98, "bare_electron_affinity_eV": 1.83}, "fit": "3 cells of Na₃P(10-11) on 2 of AgGaTe₂(103), with [01-1-1] along [3-1-1], in 142.0 Å² and 256 atoms; the film is strained by +4.0% and −4.3% in the plane and +0.2% along its normal", "values": {"valence_offset_eV": -0.06, "conduction_offset_eV": 0.04, "work_of_separation_J_per_m2": 0.89, "shortest_distance_across_A": 2.3, "interface_dipole_eV": -2.69, "alignment": "between types I and II, as the two conduction edges are nearly level"}, "standard_errors": {"work_of_separation_J_per_m2": 0.03, "valence_offset_eV": 0.07, "conduction_offset_eV": 0.07, "interface_dipole_eV": 0.05, "shortest_distance_across_A": 0.01}, "definitions": {"valence_offset_eV": "The film's valence edge less the substrate's.", "conduction_offset_eV": "The film's conduction edge less the substrate's.", "work_of_separation_J_per_m2": "The energy to part the interface into two relaxed slabs, with the film still strained.", "shortest_distance_across_A": "The shortest distance between an atom of the substrate and one of the film.", "interface_dipole_eV": "How far joining raises the film's levels against the substrate's, from where a common vacuum level puts them.", "standard_errors": "Rough allowances for tied endings, a field in a slab, charge in r²SCAN's bands or a semimetal's gap on the k-mesh. They aren't statistical, and leave out the method's own error."}, "search": ["the learned potential PET-MAD, with D3's dispersion, relaxed 64 placings of 4 pairs of endings, and has a work of separation of 0.89 J/m² for this one", "AgGaTe₂ ends, before relaxing and in one cell of its face, in Te, Ga at 0.5 Å, Te at 0.9 Å, Ga at 1.3 Å", "Na₃P ends, before relaxing and in one cell of its face, in Na, Na₂ at 0.6 Å, P at 1.3 Å, P at 1.9 Å"], "other_endings": ["in the same DFT with AgGaTe₂ ending in Ag, Te at 0.4 Å, Ag at 0.8 Å, Te at 1.2 Å, which ranks 0.05 J/m² behind: valence offset +0.25 eV, conduction offset +0.35 eV, dipole −2.06 eV and work of separation 0.84 J/m², with a bare ionisation energy of 5.29 eV for AgGaTe₂ and P–Ag nearest across (its joined cell's furthest atom, of Ag, moved 3.62 Å; less sure, for a rearranged joined cell and the start of a reaction or of mixing)", "in the same DFT with Na₃P ending in Na, Na₂ at 1.3 Å, P at 1.9 Å, P at 2.6 Å, which ranks 0.08 J/m² behind: valence offset +0.09 eV, conduction offset +0.18 eV, dipole −2.60 eV and work of separation 0.83 J/m², with a bare ionisation energy of 2.93 eV for Na₃P and P–Ga nearest across (its joined cell's furthest atom, of Na, moved 3.29 Å; less sure, for a rearranged joined cell)", "another pair of endings ties with the first, in this ranking or in the potential's alone, so its values could have come first"], "bonding": "shortest distance across 2.30 Å (P–Ga, the film's atom first); contacts within 1.17 times their covalent radii and 0.7 Å of both atoms' shortest: P–Ga 0.7 per nm² at 2.30 Å, P–Te 2.1 per nm² at 2.54–2.63 Å, Na–Ga 2.8 per nm² at 2.91–3.22 Å, Na–Te 16.9 per nm² at 2.98–3.54 Å, Na–Ag 2.1 per nm² at 3.14–3.59 Å", "structure": {"cell_A": [[3.16, 11.237, 0.0], [-12.639, 0.0, 0.0], [0.0, 0.0, 60.48]], "symbols": "Ag Te Ag Te Ga Te Ga Te Ag Te Ag Te Ga Te Ga Te Ag Te Ag Te Ga Te Ga Te Ag Te Ag Te Ga Te Ga Te Ag Te Ag Te Ga Te Ga Te Ag Te Ag Te Ga Te Ga Te Ag Te Ag Te Ga Te Ga Te Ag Te Ag Te Ga Te Ga Te Ag Te Ag Te Ga Te Ga Te Ag Te Ag Te Ga Te Ga Te Ag Te Ag Te Ga Te Ga Te Ag Te Ag Te Ga Te Ga Te Ag Te Ag Te Ga Te Ga Te Ag Te Ag Te Ga Te Ga Te Na Na Na P P Na Na Na Na Na Na P P Na Na Na Na Na Na P P Na Na Na Na Na Na P P Na Na Na Na Na Na P P Na Na Na Na Na Na P P Na Na Na Na Na Na P P Na Na Na Na Na Na P P Na Na Na Na Na Na P P Na Na Na Na Na Na P P Na Na Na Na Na Na P P Na Na Na Na Na Na P P Na Na Na Na Na Na P P Na Na Na Na Na Na P P Na Na Na Na Na Na P P Na Na Na Na Na Na P P Na Na Na Na Na Na P P Na Na Na Na Na Na P P Na Na Na", "substrate_atoms": 112, "positions_from_the_learned_potential_A": [[-3.35, 5.35, 8.1], [-5.3, 3.82, 7.27], [-3.76, 1.89, 8.52], [-7.99, 10.64, 7.87], [-6.75, 9.0, 9.26], [-7.69, 6.57, 9.4], [-6.24, 4.32, 9.62], [-1.56, 2.29, 10.14], [-6.01, 0.14, 10.28], [-4.8, 9.31, 10.94], [-3.27, 7.04, 11.41], [-4.75, 4.75, 11.76], [-3.11, 2.73, 12.21], [-4.63, 0.63, 12.65], [-6.32, 9.72, 13.08], [-7.9, 7.67, 13.56], [-6.32, 5.43, 13.92], [-1.69, 3.29, 14.35], [-6.32, 1.15, 14.77], [-4.74, 10.15, 15.14], [-3.16, 8.1, 15.62], [-4.63, 5.96, 16.04], [-3.16, 3.81, 16.47], [-4.74, 1.77, 16.95], [-6.32, 10.77, 17.32], [-8.01, 8.62, 17.74], [-6.32, 6.48, 18.17], [-1.58, 4.24, 18.53], [-6.32, 2.19, 19.01], [-1.47, 0.05, 19.44], [-3.16, 9.15, 19.86], [-4.74, 7.1, 20.35], [-3.16, 4.86, 20.71], [-4.85, 2.72, 21.13], [-3.16, 0.57, 21.56], [-7.9, 9.57, 21.92], [-6.32, 7.53, 22.41], [-7.79, 5.38, 22.83], [-6.32, 3.24, 23.26], [-1.58, 1.19, 23.74], [-3.16, 10.19, 24.1], [-4.85, 8.05, 24.53], [-3.16, 5.91, 24.95], [-4.71, 3.63, 25.27], [-3.1, 1.62, 25.82], [-7.78, 10.78, 26.14], [-6.4, 8.61, 26.59], [-7.83, 6.44, 27.06], [-5.95, 4.46, 27.65], [-1.83, 2.29, 28.05], [-6.52, 0.08, 28.19], [-4.73, 8.89, 28.6], [-4.08, 6.25, 28.17], [-4.4, 5.16, 30.9], [-4.34, 3.01, 29.02], [-4.94, 0.81, 30.45], [-9.66, 5.35, 8.1], [1.01, 3.82, 7.27], [-10.08, 1.89, 8.52], [-1.67, 10.64, 7.87], [-0.43, 9.0, 9.26], [-1.37, 6.57, 9.4], [0.08, 4.32, 9.62], [-7.88, 2.29, 10.14], [-12.33, 0.14, 10.28], [1.52, 9.31, 10.94], [-9.59, 7.04, 11.41], [-11.07, 4.75, 11.76], [-9.43, 2.73, 12.21], [-10.95, 0.63, 12.65], [0.0, 9.72, 13.08], [-1.58, 7.67, 13.56], [0.0, 5.43, 13.92], [-8.01, 3.29, 14.35], [0.0, 1.15, 14.77], [1.58, 10.15, 15.14], [-9.48, 8.1, 15.62], [-10.95, 5.96, 16.04], [-9.48, 3.81, 16.47], [-11.06, 1.77, 16.95], [0.0, 10.77, 17.32], [-1.69, 8.62, 17.74], [0.0, 6.48, 18.17], [-7.9, 4.24, 18.53], [0.0, 2.19, 19.01], [-7.79, 0.05, 19.44], [-9.48, 9.15, 19.86], [1.58, 7.1, 20.35], [-9.48, 4.86, 20.71], [-11.17, 2.72, 21.13], [-9.48, 0.57, 21.56], [-1.58, 9.57, 21.92], [0.0, 7.53, 22.41], [-1.47, 5.38, 22.83], [0.0, 3.24, 23.26], [-7.9, 1.19, 23.74], [-9.48, 10.19, 24.1], [1.47, 8.05, 24.53], [-9.48, 5.91, 24.95], [-11.11, 3.7, 25.41], [-9.45, 1.71, 25.83], [-1.46, 10.73, 26.22], [-0.04, 8.54, 26.62], [-1.49, 6.43, 27.26], [0.17, 4.26, 27.85], [-8.07, 2.38, 28.02], [2.9, 11.17, 28.1], [1.53, 8.8, 28.72], [-9.07, 6.95, 29.43], [-10.74, 4.67, 30.02], [-9.49, 2.11, 30.48], [-11.01, 0.05, 30.13], [-9.89, 7.14, 53.21], [-10.46, 3.62, 53.08], [-1.92, 3.66, 52.96], [-7.79, 8.45, 52.05], [0.64, 5.52, 51.72], [0.55, 2.43, 50.88], [-6.82, 6.11, 50.95], [-9.88, 6.92, 50.2], [-9.78, 3.92, 49.76], [-0.36, 4.68, 49.1], [-7.67, 8.41, 49.03], [-7.8, 5.45, 48.36], [-11.88, 2.43, 47.81], [-5.62, 6.95, 47.16], [-9.82, 6.97, 47.14], [-9.82, 3.97, 46.51], [-0.27, 4.73, 45.88], [-6.59, 9.22, 45.26], [-7.62, 5.49, 45.23], [-10.84, 6.26, 44.59], [-5.49, 6.97, 43.98], [-8.71, 7.75, 43.34], [-9.75, 4.02, 43.32], [-0.27, 4.77, 42.69], [-6.52, 9.27, 42.06], [-6.52, 6.27, 41.43], [-10.71, 6.29, 41.41], [-10.77, 3.32, 40.76], [-8.58, 7.77, 40.16], [-8.64, 4.81, 39.51], [-0.2, 4.82, 39.49], [-6.51, 9.31, 38.87], [-6.44, 6.33, 38.23], [-9.61, 7.07, 37.61], [-10.64, 3.34, 37.58], [-1.22, 4.12, 36.94], [-8.56, 4.78, 36.3], [0.97, 5.55, 35.82], [-6.29, 9.49, 35.57], [-6.33, 6.38, 35.02], [-9.35, 7.13, 34.77], [-9.43, 4.4, 33.38], [-1.12, 4.08, 33.72], [-7.45, 8.46, 33.35], [0.93, 5.57, 32.21], [0.16, 2.52, 31.31], [-6.77, 8.06, 30.74], [-9.87, 8.18, 31.88], [-0.41, 10.88, 53.21], [-0.98, 7.36, 53.08], [-5.08, 7.41, 52.96], [-1.47, 0.96, 52.05], [-2.52, 9.27, 51.72], [-2.61, 6.17, 50.88], [2.65, 9.86, 50.95], [-0.4, 10.66, 50.2], [-0.3, 7.67, 49.76], [-3.52, 8.43, 49.1], [-1.35, 0.92, 49.03], [1.68, 9.19, 48.36], [-2.4, 6.17, 47.81], [-8.78, 10.7, 47.16], [-0.34, 10.71, 47.14], [-0.34, 7.71, 46.51], [-3.43, 8.47, 45.88], [-0.27, 1.72, 45.26], [1.86, 9.23, 45.23], [-1.36, 10.01, 44.59], [-8.65, 10.72, 43.98], [-2.39, 0.26, 43.34], [-0.27, 7.77, 43.32], [-3.43, 8.51, 42.69], [-0.2, 1.78, 42.06], [-9.68, 10.02, 41.43], [-1.23, 10.03, 41.41], [-1.29, 7.06, 40.76], [-2.26, 0.28, 40.16], [0.84, 8.55, 39.51], [-3.36, 8.57, 39.49], [-0.19, 1.82, 38.87], [-9.6, 10.07, 38.23], [-0.13, 10.82, 37.61], [-1.16, 7.09, 37.58], [-4.38, 7.86, 36.94], [0.99, 8.48, 36.28], [-2.5, 9.37, 35.45], [0.06, 1.93, 35.61], [-9.55, 10.17, 34.98], [-0.08, 10.72, 34.24], [-0.11, 7.79, 33.7], [-4.52, 7.75, 33.12], [-1.2, 1.13, 33.31], [-2.19, 9.16, 32.5], [-1.66, 6.51, 31.35], [1.28, 11.23, 30.76], [-1.54, 9.12, 29.64], [-6.73, 3.39, 53.21], [-4.14, 11.11, 53.08], [-8.24, 11.16, 52.96], [-4.63, 4.71, 52.05], [-8.84, 1.78, 51.72], [-5.77, 9.92, 50.88], [-3.66, 2.37, 50.95], [-6.72, 3.17, 50.2], [-6.62, 0.18, 49.76], [-9.84, 0.94, 49.1], [-4.51, 4.66, 49.03], [-4.64, 1.7, 48.36], [-5.56, 9.92, 47.81], [-2.46, 3.21, 47.16], [-6.66, 3.22, 47.14], [-6.66, 0.22, 46.51], [-9.75, 0.98, 45.88], [-3.43, 5.47, 45.26], [-4.46, 1.74, 45.23], [-7.68, 2.52, 44.59], [-2.33, 3.23, 43.98], [-5.55, 4.01, 43.34], [-6.59, 0.27, 43.32], [-9.74, 1.02, 42.69], [-3.36, 5.53, 42.06], [-3.36, 2.52, 41.43], [-7.55, 2.54, 41.41], [-4.45, 10.81, 40.76], [-5.42, 4.03, 40.16], [-5.48, 1.06, 39.51], [-9.68, 1.07, 39.49], [-3.35, 5.57, 38.87], [-3.28, 2.58, 38.23], [-6.45, 3.32, 37.61], [-4.32, 10.83, 37.58], [-10.7, 0.37, 36.94], [-5.39, 1.06, 36.27], [-8.79, 1.87, 35.5], [-3.04, 5.88, 35.64], [-3.14, 2.49, 35.2], [-6.37, 3.35, 34.43], [-6.11, 0.48, 33.42], [-10.81, 0.13, 33.11], [-4.09, 4.81, 33.42], [-8.46, 1.97, 32.54], [-4.63, 10.65, 31.21], [-3.28, 2.5, 32.14], [-6.8, 3.4, 30.83]], "relaxed_positions_A": [[-3.35, 5.35, 8.1], [-5.3, 3.82, 7.27], [-3.76, 1.89, 8.52], [-7.99, 10.64, 7.87], [-6.75, 9.0, 9.26], [-7.69, 6.57, 9.4], [-6.24, 4.32, 9.62], [-1.56, 2.29, 10.14], [-6.01, 0.14, 10.28], [-4.8, 9.31, 10.94], [-3.27, 7.04, 11.41], [-4.75, 4.75, 11.76], [-3.11, 2.73, 12.21], [-4.63, 0.63, 12.65], [-6.32, 9.72, 13.08], [-7.9, 7.67, 13.56], [-6.32, 5.43, 13.92], [-1.69, 3.29, 14.35], [-6.32, 1.15, 14.77], [-4.74, 10.15, 15.14], [-3.16, 8.1, 15.62], [-4.63, 5.96, 16.04], [-3.16, 3.81, 16.47], [-4.74, 1.77, 16.95], [-6.32, 10.77, 17.32], [-8.01, 8.62, 17.74], [-6.32, 6.48, 18.17], [-1.58, 4.24, 18.53], [-6.32, 2.19, 19.01], [-1.47, 0.05, 19.44], [-3.16, 9.15, 19.86], [-4.74, 7.1, 20.35], [-3.16, 4.86, 20.71], [-4.85, 2.72, 21.13], [-3.16, 0.57, 21.56], [-7.9, 9.57, 21.92], [-6.32, 7.53, 22.41], [-7.79, 5.38, 22.83], [-6.32, 3.24, 23.26], [-1.58, 1.19, 23.74], [-3.16, 10.19, 24.1], [-4.85, 8.05, 24.53], [-3.16, 5.91, 24.95], [-4.7, 3.61, 25.29], [-3.1, 1.57, 25.82], [-7.74, 10.75, 26.1], [-6.4, 8.57, 26.62], [-7.92, 6.49, 27.13], [-6.06, 4.47, 27.61], [-1.81, 2.2, 28.03], [-6.48, 0.1, 28.42], [-4.78, 8.8, 28.67], [-4.14, 6.16, 28.22], [-4.48, 5.1, 30.91], [-4.45, 2.65, 28.83], [-5.02, 0.19, 30.88], [-9.66, 5.35, 8.1], [1.01, 3.82, 7.27], [-10.08, 1.89, 8.52], [-1.67, 10.64, 7.87], [-0.43, 9.0, 9.26], [-1.37, 6.57, 9.4], [0.08, 4.32, 9.62], [-7.88, 2.29, 10.14], [-12.33, 0.14, 10.28], [1.52, 9.31, 10.94], [-9.59, 7.04, 11.41], [-11.07, 4.75, 11.76], [-9.43, 2.73, 12.21], [-10.95, 0.63, 12.65], [0.0, 9.72, 13.08], [-1.58, 7.67, 13.56], [0.0, 5.43, 13.92], [-8.01, 3.29, 14.35], [0.0, 1.15, 14.77], [1.58, 10.15, 15.14], [-9.48, 8.1, 15.62], [-10.95, 5.96, 16.04], [-9.48, 3.81, 16.47], [-11.06, 1.77, 16.95], [0.0, 10.77, 17.32], [-1.69, 8.62, 17.74], [0.0, 6.48, 18.17], [-7.9, 4.24, 18.53], [0.0, 2.19, 19.01], [-7.79, 0.05, 19.44], [-9.48, 9.15, 19.86], [1.58, 7.1, 20.35], [-9.48, 4.86, 20.71], [-11.17, 2.72, 21.13], [-9.48, 0.57, 21.56], [-1.58, 9.57, 21.92], [0.0, 7.53, 22.41], [-1.47, 5.38, 22.83], [0.0, 3.24, 23.26], [-7.9, 1.19, 23.74], [-9.48, 10.19, 24.1], [1.47, 8.05, 24.53], [-9.48, 5.91, 24.95], [-11.09, 3.68, 25.39], [-9.43, 1.68, 25.85], [-1.53, 10.73, 26.28], [-0.06, 8.53, 26.6], [-1.55, 6.42, 27.26], [0.14, 4.23, 27.75], [-8.07, 2.35, 28.05], [2.9, 11.07, 27.99], [1.47, 8.8, 28.72], [-9.18, 7.04, 29.56], [-10.81, 4.75, 29.97], [-9.53, 2.29, 30.52], [-11.07, 0.28, 30.06], [-9.86, 7.24, 53.23], [-10.44, 3.71, 53.11], [-1.89, 3.76, 52.98], [-7.76, 8.55, 52.07], [0.67, 5.62, 51.75], [0.57, 2.52, 50.91], [-6.8, 6.21, 50.97], [-9.86, 7.01, 50.23], [-9.75, 4.02, 49.79], [-0.34, 4.78, 49.13], [-7.64, 8.51, 49.06], [-7.77, 5.54, 48.38], [-11.86, 2.52, 47.83], [-5.6, 7.05, 47.19], [-9.8, 7.06, 47.17], [-9.79, 4.06, 46.54], [-0.24, 4.82, 45.91], [-6.57, 9.31, 45.28], [-7.6, 5.58, 45.26], [-10.82, 6.36, 44.61], [-5.47, 7.07, 44.01], [-8.69, 7.85, 43.36], [-9.72, 4.12, 43.34], [-0.24, 4.86, 42.72], [-6.49, 9.37, 42.08], [-6.49, 6.37, 41.46], [-10.69, 6.38, 41.43], [-10.75, 3.41, 40.79], [-8.55, 7.87, 40.18], [-8.62, 4.9, 39.54], [-0.17, 4.92, 39.52], [-6.49, 9.41, 38.89], [-6.42, 6.42, 38.26], [-9.58, 7.17, 37.63], [-10.61, 3.44, 37.61], [-1.2, 4.21, 36.97], [-8.52, 4.92, 36.26], [0.99, 5.7, 35.77], [-6.26, 9.61, 35.66], [-6.3, 6.52, 35.07], [-9.22, 7.27, 34.55], [-9.48, 4.45, 33.38], [-1.13, 4.13, 33.8], [-7.16, 8.68, 33.32], [0.84, 5.5, 32.19], [0.11, 2.65, 31.4], [-6.63, 7.35, 30.93], [-9.22, 9.22, 31.64], [-0.38, 10.98, 53.23], [-0.96, 7.46, 53.11], [-5.05, 7.51, 52.98], [-1.44, 1.06, 52.07], [-2.49, 9.37, 51.75], [-2.59, 6.27, 50.91], [2.68, 9.95, 50.97], [-0.38, 10.76, 50.23], [-0.28, 7.77, 49.79], [-3.5, 8.53, 49.13], [-1.32, 1.01, 49.06], [1.71, 9.29, 48.38], [-2.38, 6.27, 47.83], [-8.76, 10.8, 47.19], [-0.32, 10.81, 47.17], [-0.31, 7.81, 46.54], [-3.4, 8.57, 45.91], [-0.25, 1.82, 45.28], [1.88, 9.33, 45.26], [-1.34, 10.11, 44.61], [-8.63, 10.82, 44.01], [-2.37, 0.36, 43.36], [-0.25, 7.86, 43.34], [-3.4, 8.61, 42.72], [-0.17, 1.88, 42.08], [-9.65, 10.11, 41.46], [-1.21, 10.13, 41.43], [-1.27, 7.16, 40.79], [-2.24, 0.38, 40.18], [0.86, 8.65, 39.54], [-3.33, 8.66, 39.52], [-0.17, 1.92, 38.89], [-9.58, 10.17, 38.26], [-0.1, 10.91, 37.63], [-1.13, 7.18, 37.61], [-4.36, 7.96, 36.97], [0.97, 8.6, 36.22], [-2.26, 9.38, 35.65], [0.02, 1.98, 35.66], [-9.55, 10.26, 35.04], [-0.12, 10.86, 34.29], [0.29, 8.04, 33.35], [-4.39, 7.87, 33.34], [-1.21, 1.13, 33.3], [-2.11, 9.32, 32.42], [-1.75, 6.38, 31.38], [1.26, 11.35, 30.65], [-1.62, 8.86, 29.4], [-6.7, 3.49, 53.23], [-4.12, 11.2, 53.11], [-8.21, 11.25, 52.98], [-4.6, 4.81, 52.07], [-8.81, 1.88, 51.75], [-5.75, 10.01, 50.91], [-3.64, 2.46, 50.97], [-6.7, 3.27, 50.23], [-6.6, 0.27, 49.79], [-9.82, 1.04, 49.13], [-4.48, 4.76, 49.06], [-4.61, 1.8, 48.38], [-5.54, 10.02, 47.83], [-2.44, 3.3, 47.19], [-6.64, 3.32, 47.17], [-6.63, 0.32, 46.54], [-9.72, 1.08, 45.91], [-3.41, 5.57, 45.28], [-4.44, 1.84, 45.26], [-7.66, 2.61, 44.61], [-2.31, 3.33, 44.01], [-5.53, 4.1, 43.36], [-6.57, 0.37, 43.34], [-9.72, 1.12, 42.72], [-3.33, 5.62, 42.08], [-3.33, 2.62, 41.46], [-7.53, 2.64, 41.43], [-4.43, 10.91, 40.79], [-5.4, 4.13, 40.18], [-5.46, 1.16, 39.54], [-9.65, 1.17, 39.52], [-3.33, 5.66, 38.89], [-3.26, 2.68, 38.26], [-6.42, 3.42, 37.63], [-4.29, 10.93, 37.61], [-10.68, 0.47, 36.97], [-5.37, 1.14, 36.28], [-8.79, 2.03, 35.56], [-3.09, 5.87, 35.76], [-3.15, 2.57, 35.21], [-6.34, 3.48, 34.39], [-6.46, 0.38, 33.68], [-10.84, 0.39, 33.19], [-3.98, 4.94, 33.42], [-8.49, 2.05, 32.56], [-5.24, 10.44, 31.42], [-3.35, 2.48, 32.11], [-6.61, 2.98, 30.83]], "largest_force_eV_per_A": 0.068}, "notes_on_the_results": {"warnings": ["The joined cell has rearranged, moving an atom of Ga in AgGaTe₂ by 1.8 Å and an atom of Na in Na₃P by 3.3 Å, and another search could end elsewhere.", "The crystals have begun to react or mix, and the values include that. These atoms have lost at least half of their shortest bonds to their own crystal, and are bonded to the other: 1 Na of Na₃P (from P to Te)."]}, "run_times": ["structure search with the learned potential PET-MAD and D3 (256 atoms): 816 s on 16 vCPUs (AMD EPYC).", "r²SCAN+rVV10 potentials and edges of a bulk crystal in our DFT code, 2 runs (8 atoms): 8 to 24 s each on 16 vCPUs (AMD EPYC, Intel Xeon).", "HSE06 band edges of a bulk crystal in our DFT code, 2 runs (8 atoms): 6 to 13 s each on 16 vCPUs (AMD EPYC).", "r²SCAN+rVV10 relaxation of a slab in our DFT code, 8 runs (112 to 256 atoms): 74 to 3,822 s each on 16 vCPUs (Intel Xeon).", "r²SCAN+rVV10 single point of a slab in our DFT code, 7 runs (112 to 256 atoms): 83 to 1,230 s each on 16 vCPUs (Intel Xeon).", "HSE06 band edges of AgGaTe₂, at listed points and over the zone, in our DFT code (8 atoms): 16 s on 16 vCPUs (AMD EPYC).", "HSE06 band edges of Na₃P, at listed points and over the zone, in our DFT code (8 atoms): 9 s on 16 vCPUs (AMD EPYC)."]}